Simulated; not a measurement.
{"property": "nucleation of a metal on a surface: a small cluster, flat against heaped", "metal": "Bi", "atoms": 3, "substrate": "Ti(0001)", "series": ["Bi clusters on Ti(0001), by the number of atoms", "Clusters of 3 atoms on Ti(0001), by the metal", "Clusters of 3 Bi atoms, by the substrate"], "slab": "The slab was cut from the bulk crystal, and its lowest 32 atoms are held. Its cell has 64 atoms.", "method": "Plane-wave PAW DFT, with a dipole correction, a 3×3 k-mesh and 0.15 eV of Gaussian smearing, from which the energies are extrapolated to none. PBEsol (cutoff 420 eV) chose the structures. r²SCAN+rVV10 (450 eV) and RPBE (420 eV) relaxed those again wherever they give a value, with no wider search. Each of these has its own lattice constant, with r²SCAN+rVV10's c/a. In the DFT code each final energy had a search for lower electronic states with collinear spins, which doesn't try every magnetic order. There is no spin–orbit, zero-point or thermal term, and no vibrations were calculated. The free atom is in each method's lowest state, which needn't be the real atom's.", "search": "The learned potentials PET-MAD-S v1.6.0 and PET-OMat-S v1.0.0 (with D3) relaxed 200 random, grown and altered starts, and any that split or came within 4.3 Å of its periodic image was dropped. PBEsol at 420 eV on a 2×2 k-mesh shifted off Γ began to relax 11 of their low structures, and went on with 6, of which 1 had the full settings. A potential also chose some of the relaxations' steps, but every structure here ends on DFT's own forces (at most 0.06 eV/Å, or 0.08 in the other relaxed methods).", "definitions": "A cluster is heaped if an atom sits on top of others, or stands over 1.2 Å above one and clearly further from the slab, so an upright one counts. Any other is called flat, and can be tilted, puckered or even three-dimensional. Either may be a saddle. One under which a bond of the slab has parted counts apart, as reacted. Reactions, alloying and defects weren't searched for. But for their difference, the energies are of the lower of flat and heaped, and a positive binding is a gain.", "known_errors": "This method missed our own marks against measurements. In r²SCAN+rVV10, dimers' binding on metals had a median error of 47% (0.09 eV; always guessing the measured median gives 34%), too strong in 6 of 14, with the right sign in 10 of 11 changes over 0.1 eV. Lone atoms' binding, nearly all on metals, had a median error of 26% (0.53 eV; always guessing the measured median gives 15%), too strong in 21 of 26, with the right sign in 48 of 62 changes over 0.1 eV. Whether the flat cluster of six is the lower gave the observed wetting in 50 of 59 pairs, and wrongly said 'wets' in 9 and 'does not wet' in 0, while guessing that metals alone are wetted gets 50. No nitride, silica or passivated face was among these. A search of twice the effort from another seed, on 25 random pairs of this sort, ended over 0.1 eV lower for 8 of 129 structures and as much higher for 1 (by at most 1.2 eV, or 11% of that one's binding against free atoms). It found 6 forms that the first hadn't, and missed 3. With a denser mesh (and a metal one layer thicker) or a wider sheet, the binding per atom of 12 clusters of four against free atoms moved by at most 0.09 eV (2%). Heaped less flat moved by at most 0.11 eV (10% of its mean size), but for one case whose new search missed the lowest heap, by 2.0 eV.", "doubts": ["Some of these results are doubtful; see the notes after them."], "energies_eV": {"binding per atom, against lone adatoms": {"PBEsol": 0.08, "RPBE": 0.04}, "binding of the last atom, against a lone adatom": {"PBEsol": 0.14, "RPBE": 0.06}, "binding per atom, against free atoms": {"PBEsol": 4.56, "RPBE": 3.64}}, "agreement_on_the_sign": {"binding per atom, against lone adatoms": "too close to tell, as a value is within 0.04 eV of zero"}, "changes_of_form": ["In r²SCAN+rVV10 the flat cluster fell apart."], "forms_not_found": {"heaped": "Of the heaped structures that PBEsol followed, 3 became flat."}, "structures_in_PBEsol": {"surface_cell_ang": [[11.6, 0.0], [5.8, 10.05]], "flat": {"shape": "planar", "raised_atoms": 0, "distances_between_neighbours_ang": [3.47, 3.47, 3.47], "each_atom's_nearest_in_the_slab_ang": ["Ti 2.74, Ti 3.01", "Ti 2.74, Ti 3.01", "Ti 2.74, Ti 3.01"], "heights_over_the_clean_slab's_highest_atom_but_H_ang": [2.29, 2.29, 2.29], "largest_move_of_a_slab_atom_but_H_ang": 0.29, "atoms'_Hirshfeld_moments_muB": [0.0, 0.0, 0.0], "moment_of_the_cell_muB": 12.7, "work_function_eV": 4.37, "binding_within_the_cluster_lifted_off_and_frozen_eV": 3.63, "binding_of_that_frozen_cluster_to_the_slab_eV": 10.05, "distance_to_its_periodic_image_ang": 8.7, "atoms_from_its_middle_ang": ["Bi -2.00 -0.03 0.00", "Bi 0.98 1.75 0.00", "Bi 1.02 -1.72 0.00"], "nearest_slab_atoms_ang": ["Ti 1.50 2.54 -2.57", "Ti 1.46 -2.57 -2.57", "Ti -2.95 0.02 -2.57", "Ti 0.00 0.00 -2.25", "Ti -1.41 2.39 -2.06", "Ti -1.37 -2.42 -2.06", "Ti 2.78 0.02 -2.05"]}}, "lone_adatom": {"binding_against_the_free_atom_eV": {"PBEsol": 4.48, "r²SCAN+rVV10": 4.09, "RPBE": 3.6}, "in_PBEsol": {"each_atom's_nearest_in_the_slab_ang": ["Ti 2.81, Ti 2.81, Ti 3.02"], "heights_over_the_clean_slab's_highest_atom_but_H_ang": [2.13], "largest_move_of_a_slab_atom_but_H_ang": 0.24, "atoms'_Hirshfeld_moments_muB": [0.0], "moment_of_the_cell_muB": 15.3, "work_function_eV": 4.48}}, "free_atom's_unpaired_electrons": {"PBEsol": 3.0, "r²SCAN+rVV10": 3.0, "RPBE": 3.0}, "clean_slab_in_PBEsol": {"work_function_eV": 4.47}, "other_runs": "Those of the lone adatom, the clean slab and the other references are in this pair's record of two atoms, and each smaller cluster's in its own.", "notes_on_the_results": {"doubts": ["The program questioned the state or energy of the lone adatom in PBEsol (unconfirmed_state), the flat cluster of 2 in PBEsol (unconfirmed_state), the flat cluster in PBEsol (unconfirmed_state) and the clean slab in PBEsol (unconfirmed_state).", "The clean slab is magnetic in PBEsol, r²SCAN+rVV10 and RPBE, which may be an artefact, and the energies there include whatever of that magnetism the metal quenches."]}, "run_times": ["search for a cluster's structures on the learned potential PET-MAD-S v1.6.0 (67 atoms): 375 s on 8 vCPUs (Intel Xeon).", "search for a cluster's structures on the learned potential PET-OMat-S v1.0.0 (67 atoms): 288 s on 8 vCPUs (Intel Xeon).", "PBEsol points of a first look at a cluster (first steps chosen on PET-MAD-S v1.6.0, corrected to them), in the DFT code, 4 runs (67 atoms): 146 to 404 s each on 8 vCPUs (AMD EPYC, Intel Xeon).", "PBEsol points of a first look at a cluster (first steps chosen on PET-OMat-S v1.0.0, corrected to them), in the DFT code, 7 runs (67 atoms): 207 to 575 s each on 8 vCPUs (AMD EPYC, AMD EPYC 9755, Intel Xeon).", "PBEsol points that relax a cluster (first steps chosen on PET-MAD-S v1.6.0, corrected to them), in the DFT code (67 atoms): 533 s on 8 vCPUs (Intel Xeon).", "PBEsol points that relax a cluster (first steps chosen on PET-OMat-S v1.0.0, corrected to them), in the DFT code, 3 runs (67 atoms): 724 to 1,070 s each on 8 vCPUs (AMD EPYC 9755, Intel Xeon).", "PBEsol points that relax a cluster, with the search for lower states (first steps chosen on PET-OMat-S v1.0.0, corrected to them), in the DFT code (67 atoms): 2,147 s on 16 vCPUs (Intel Xeon).", "r²SCAN+rVV10 points that relax a cluster, with the search for lower states (first steps chosen on PET-OMat-S v1.0.0, corrected to them), in the DFT code (67 atoms): 1,248 s on 16 vCPUs (Intel Xeon).", "RPBE points that relax a cluster, with the search for lower states (first steps chosen on PET-OMat-S v1.0.0, corrected to them), in the DFT code (67 atoms): 512 s on 16 vCPUs (Intel Xeon).", "PBEsol single points of a cluster lifted off its slab, with the search for lower states, in the DFT code (3 atoms): 26 s on 8 vCPUs (Intel Xeon)."]}